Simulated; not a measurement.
{"film": "amorphous In–Ga–Zn oxide (In:Ga:Zn = 5:1:3)", "defect": "one H in an oxygen vacancy", "series": "Single H atoms in oxygen vacancies in amorphous In–Ga–Zn oxide (In:Ga:Zn = 5:1:3), from site to site", "method": "Plane-wave PAW DFT in our DFT code, at the one k-point (¼, ¼, ¼) and at the film's own fixed lattice. r²SCAN found the structures, with the middle of a smooth cutoff at 330 eV in the searches and then at 540 eV. HSE06, DD-PBE0 and HISS are single points at those structures, at 510 eV. DD-PBE0 has 1/ε∞ = 0.255 of exact exchange, by the film's calculated ε∞, and HISS is a double range-separated hybrid. An even number of electrons was relaxed without spin, and then tested for a lower magnetic state in r²SCAN, but in the hybrids only at saddles with a narrow gap. \"HSE06, relaxed\" is no single point, but has each structure converged again in HSE06. At each charge DFT relaxed starting structures about the site, and for a full shell that stayed there a learned potential proposed more. The lowest form at the site was taken, which needn't be the lowest in the cell. Where hops were searched, it then settled, step by step, into any lower minimum that it reaches with its electrons kept, either over less than 0.2 eV or, if that minimum is no hop away, by a way no higher than its lowest hop. Values are for the settled form unless they say otherwise. Only forms with the H on metal were searched, and a hydroxyl beside trapped electrons may lie lower. Further electrons count as the defect's if a metal within 4.2 Å of the H has a good share of them, so their trap may be a new bond beside it. Some starts at −1 moved metals or an O by 1 to 3 Å to make room for one, and how fast such a form arises is unknown. The learned potential followed up only the first round of those starts, and only where that gave a new or lower form. A hop moves an O or H by over 1.5 Å to another site, or changes what an H is bonded to. It keeps any trapped electrons at every minimum and saddle on its way, and in r²SCAN has a barrier back of at least 0.15 eV. Its barrier is r²SCAN's highest saddle over the start, with no zero-point energy or correction for images. Where it has several, those within 0.1 eV of that one were tested too, and some lower ones, as where its prefactor is large. Its rate adds the waiting time over any of them that lengthens the wait by a quarter or more in some method. An untested one may still be the slowest. A rate is along that one way, and counts no time in any minimum but the start. A hop's end may fall further. A single hop may be undone, so these aren't the activation energies of diffusion. Climbing-image nudged elastic bands (NEBs) ran towards the likeliest neighbouring minima. A saddle was sought at each hump, and any that converged was relaxed down both sides, until saddles, or NEBs with no hump, joined the two ends, or a few rounds had run. The lowest hops found are given, with each sort of end in turn. Rates are from harmonic transition-state theory with quantum modes and no thermal expansion, times Skodje and Truhlar's tunnelling factor for a parabolic barrier. A prefactor is one saddle's rate divided by exp(−barrier/kT), so it includes the zero-point energy, which the barrier leaves out. Every method's rate has r²SCAN's prefactor, in which any other mode within 15 cm⁻¹ of zero counts as 15. The modes are the whole cell's, at the lower cutoff. Structures and charges are r²SCAN's. In, Ga and Zn count as bonded to O within 2.65, 2.35 and 2.5 Å, and to H within 2.45, 2.2 and 2.25. A bond to O is broken or made if it passes that by 0.15 Å on both sides. Coordinates are in Å from the O, the vacant site, the H or the middle of two H.", "film's_making": "The film is modelled by 6 cubic, periodic and stoichiometric cells of 168 atoms, with no surface and no hydrogen of their own. A learned potential cooled each from a melt, at 10 K/ps from 1,900 to 700 K, at no pressure. 2 more of this film's cells were dropped for beginning to crystallise. r²SCAN relaxed the cells to zero pressure, though a cube keeps a shear stress of about 1 GPa, and aged them: it put a vacancy (neutral, and +2) or a proton at each O, or a hydride beside each metal atom, relaxed, undid that and relaxed again, and kept any form that was over 0.04 eV lower with no O–O or metal–metal bond. A wider search can still find lower ones. A sputtered or ALD film isn't made so, and its structure may differ.", "known_errors": "At 34 sites r²SCAN's search was repeated with twice the effort and another seed. Of their 50 lowest barriers, 37 stayed within 0.05 eV. The rest moved by a median of 24%, and three several-fold, mostly as the defect began in another form. At the full cutoff and with opposite finite differences, 12 hops' r²SCAN prefactors moved by 0.08 of a decade (root mean square; 20%), but the harmonic approximation itself wasn't tested. Converged again in cells eight times as large, in r²SCAN at the lower cutoff, 61 barriers moved by 0.10 eV (root mean square; 12% of their mean), and most where the defect rearranges the film widely. Nine more had saddles whose filled level lay over r²SCAN's conduction edge or within 0.3 eV of it, and at least four of those ionised. Even with their electrons kept at the defect, the nine fell by 25% on average (17% in HSE06 at those structures), and two by over 75%. At the same structures, 31 r²SCAN barriers differed in VASP by 0.05 eV (root mean square; 6%). Against the RPA at the same structures, 36 barriers of defects with H were on average 12% lower in r²SCAN, and 7 to 8% in HSE06 and DD-PBE0, while HISS's scattered by 12%. For 24 of bare vacancies, the root mean square difference was 5% in HSE06 and DD-PBE0, 10% in r²SCAN and 14% in HISS.", "lab_check": "We found no measured barrier or rate that is known to be this defect's, so these values are unchecked. Models of films' anneals and transistors' drift that were built on like calculations have missed their tests against measurements.", "cell": {"atoms": "In40 Ga8 Zn24 O96", "side_Å": 12.97, "film's_density_g/cm³": 6.31}, "site": "cell 2, site 135 (In4), an O that was chosen at random, apart from its cell's others", "charges": [{"charge": "+1", "start": {"vacant_O_site_in_the_perfect_film,_which_isn't_the_chosen_one": {"its_metals_(and_how_many_O_each_has)": "Zn at 1.95 Å (4 O), In at 2.08 Å (5 O), In at 2.20 Å (6 O), In at 2.31 Å (5 O)", "Bader_charge_e": -1.28, "electron's_potential_energy_over_the_mean_at_O_eV": -0.1}, "hydrogen_is": "H on metal", "hydrogen": [{"nearest_O_Å": 2.533, "its_metals": "In at 1.89 Å (5 O), In at 1.93 Å (5 O), In at 2.31 Å (5 O)", "Bader_charge_e": -0.45}]}, "search": "72 relaxations at neighbouring places, 31 NEBs and 35 saddles", "ionising": "It can give electrons to the conduction band, as it becomes a hydroxyl. In r²SCAN the lowest such way found has its top 0.82 eV over the start. That is only an upper bound, and has no rate, since the band lies well over its true edge at this k-point. That way is lower than any hop that was found at this charge, so in r²SCAN it would probably ionise first.", "hops": [{"hop": "H moves among the metals", "saddles_on_the_way": 2, "H_moves_Å": [3.18], "film's_change": {"furthest_move": "Zn by 1.11 Å", "move_over_0.5_Å": "3 Zn, 11 O and 4 In", "bonds_broken": "6 In–O and 5 Zn–O", "bonds_made": "5 In–O and 2 Zn–O"}, "saddle": {"its_unstable_mode_moves_most": "H", "hydrogen": [{"nearest_O_Å": 2.272, "its_metals": "In at 1.87 Å (4 O), In at 1.87 Å (5 O), In at 2.42 Å (5 O)", "Bader_charge_e": -0.44}], "atoms_within_3.5_Å_of_the_moving_H_xyz": "H 0.00 0.00 0.00; In -1.31 -0.57 1.20; In 1.75 0.65 -0.16; O 0.42 0.86 -2.06; O -0.85 -2.21 -0.17; In -0.93 2.16 -0.60; O 0.21 -0.08 2.60; O -1.93 1.45 1.06; O 0.86 2.52 0.44; Zn 0.91 -2.29 -1.30; O 2.70 -0.69 1.16; O 2.44 -1.09 -1.56; In -0.92 -0.45 -3.15; Ga 1.68 -1.23 2.59", "imaginary_wavenumber_cm⁻¹": 81}, "end": {"hydrogen_is": "H on metal", "hydrogen": [{"nearest_O_Å": 2.255, "its_metals": "In at 1.84 Å (5 O), In at 2.01 Å (4 O), Zn at 2.17 Å (4 O)", "Bader_charge_e": -0.46}]}, "end_over_the_start_eV": {"r²SCAN": 0.88, "HSE06": 0.79, "DD-PBE0": 0.79, "HISS": 0.59, "HSE06, relaxed": 0.8}, "barrier_eV": {"r²SCAN": 1.05, "HSE06": 0.99, "DD-PBE0": 0.98, "HISS": 0.77, "HSE06, relaxed": 1.0}, "barrier's_range_across_methods": {"eV": 0.27, "percent_of_their_mean": 28}, "zero-point_change_eV": 0.06, "rates": {"100 °C": {"prefactor_THz": 0.47, "log10_of_the_rate_per_second": {"r²SCAN": -2.5, "HSE06": -1.7, "DD-PBE0": -1.6, "HISS": 1.2, "HSE06, relaxed": -1.9}, "range_in_decades": 3.7, "H's_rate_over_D's": 1.0}, "250 °C": {"prefactor_THz": 0.66, "log10_of_the_rate_per_second": {"r²SCAN": 1.7, "HSE06": 2.3, "DD-PBE0": 2.4, "HISS": 4.4, "HSE06, relaxed": 2.2}, "range_in_decades": 2.6, "H's_rate_over_D's": 1.0}, "400 °C": {"prefactor_THz": 0.77, "log10_of_the_rate_per_second": {"r²SCAN": 4.1, "HSE06": 4.5, "DD-PBE0": 4.5, "HISS": 6.1, "HSE06, relaxed": 4.4}, "range_in_decades": 2.0, "H's_rate_over_D's": 1.0}}}, {"hop": "H moves among the metals", "saddles_on_the_way": 1, "H_moves_Å": [3.85], "film's_change": {"furthest_move": "O by 0.99 Å", "move_over_0.5_Å": "5 O, 1 Zn and 4 In", "bonds_broken": "4 In–O and 5 Zn–O", "bonds_made": "5 In–O and 1 Zn–O"}, "saddle": {"its_unstable_mode_moves_most": "H", "hydrogen": [{"nearest_O_Å": 2.432, "its_metals": "In at 1.85 Å (5 O), Zn at 2.05 Å (4 O)", "Bader_charge_e": -0.42}], "atoms_within_3.5_Å_of_the_moving_H_xyz": "H 0.00 0.00 0.00; In 1.47 -0.79 0.81; Zn -1.60 -0.60 1.13; O -1.35 -2.02 -0.14; O 1.27 1.49 1.59; Zn -1.62 -1.26 -1.80; In 1.96 2.04 -0.31; O 0.30 2.44 -1.49; O 0.27 -1.72 2.29; O 2.79 0.14 -0.96; O 0.21 -1.69 -2.47; O -1.89 0.65 -2.29; O -1.36 0.56 2.66; In -0.51 2.45 2.03; O 2.13 -2.56 -0.22; In 1.99 -0.77 -2.74; O -1.62 3.05 0.44", "imaginary_wavenumber_cm⁻¹": 78}, "end": {"hydrogen_is": "H on metal", "hydrogen": [{"nearest_O_Å": 2.69, "its_metals": "Zn at 1.61 Å (3 O), In at 1.89 Å (5 O)", "Bader_charge_e": -0.43}]}, "end_over_the_start_eV": {"r²SCAN": -0.67, "HSE06": -0.67, "DD-PBE0": -0.69, "HISS": -0.93, "HSE06, relaxed": -0.67}, "barrier_eV": {"r²SCAN": 1.13, "HSE06": 1.07, "DD-PBE0": 1.06, "HISS": 0.85, "HSE06, relaxed": 1.09}, "barrier's_range_across_methods": {"eV": 0.28, "percent_of_their_mean": 27}, "zero-point_change_eV": 0.04, "rates": {"100 °C": {"prefactor_THz": 1.1, "log10_of_the_rate_per_second": {"r²SCAN": -3.2, "HSE06": -2.5, "DD-PBE0": -2.3, "HISS": 0.6, "HSE06, relaxed": -2.7}, "range_in_decades": 3.8, "H's_rate_over_D's": 1.3}, "250 °C": {"prefactor_THz": 1.3, "log10_of_the_rate_per_second": {"r²SCAN": 1.2, "HSE06": 1.8, "DD-PBE0": 1.9, "HISS": 3.9, "HSE06, relaxed": 1.6}, "range_in_decades": 2.7, "H's_rate_over_D's": 1.2}, "400 °C": {"prefactor_THz": 1.4, "log10_of_the_rate_per_second": {"r²SCAN": 3.7, "HSE06": 4.1, "DD-PBE0": 4.2, "HISS": 5.8, "HSE06, relaxed": 4.0}, "range_in_decades": 2.1, "H's_rate_over_D's": 1.1}}}, {"hop": "from H on metal to a hydroxyl", "saddles_on_the_way": 2, "H_moves_Å": [3.25], "film's_change": {"furthest_move": "O by 1.55 Å", "move_over_0.5_Å": "12 O, 2 Zn and 3 In", "bonds_broken": "5 In–O and 4 Zn–O", "bonds_made": "5 In–O and 2 Zn–O"}, "saddle": {"its_unstable_mode_moves_most": "H", "hydrogen": [{"nearest_O_Å": 1.428, "next_O_Å": 2.79, "between_those_O_Å": 3.5, "nearest_O's_metals": "Zn at 2.07 Å (5 O), In at 2.13 Å (5 O), In at 2.25 Å (5 O)", "its_metals": "In at 2.00 Å (4 O), In at 2.44 Å (5 O)", "Bader_charge_e": -0.11}], "atoms_within_3.5_Å_of_the_moving_H_xyz": "H 0.00 0.00 0.00; O 0.85 -0.04 -1.14; In -0.80 1.73 0.61; In -1.36 -0.96 1.79; In -0.66 -1.06 -2.23; In 2.00 0.58 1.76; O -0.50 -2.63 0.78; Zn 0.62 1.73 -2.21; Zn 1.25 -2.77 -0.32; O 0.93 2.36 1.73; O 0.53 -0.42 3.06; O 0.18 3.08 -0.79; O -1.64 1.10 2.51; O -1.07 0.80 -3.03; O -2.46 -1.77 -1.53; O -2.48 2.29 -0.50", "imaginary_wavenumber_cm⁻¹": 1301}, "end": {"hydrogen_is": "a hydroxyl", "hydrogen": [{"nearest_O_Å": 0.97, "next_O_Å": 2.43, "between_those_O_Å": 2.79, "nearest_O's_metals": "Zn at 2.04 Å (4 O), In at 2.18 Å (5 O), In at 2.23 Å (5 O)", "Bader_charge_e": 0.54}], "trapped_electrons": {"of_the_highest_filled_level": "In with 4 O has 18% (and gains 0.68 e), In with 4 O has 9% (and gains 0.29 e)", "closest_of_those_metals": "In–In at 2.88 Å, against 3.23 in the perfect film"}}, "end_over_the_start_eV": {"r²SCAN": 0.38, "HSE06": 0.35, "DD-PBE0": 0.37, "HISS": 0.44, "HSE06, relaxed": 0.33}, "barrier_eV": {"r²SCAN": 1.3, "HSE06": 1.3, "DD-PBE0": 1.31, "HISS": 1.38, "HSE06, relaxed": 1.3}, "barrier's_range_across_methods": {"eV": 0.08, "percent_of_their_mean": 6}, "zero-point_change_eV": -0.06, "rates": {"100 °C": {"prefactor_THz": 660.0, "log10_of_the_rate_per_second": {"r²SCAN": -2.8, "HSE06": -2.7, "DD-PBE0": -2.9, "HISS": -3.8, "HSE06, relaxed": -2.8}, "range_in_decades": 1.1, "H's_rate_over_D's": 5.0}, "250 °C": {"prefactor_THz": 210.0, "log10_of_the_rate_per_second": {"r²SCAN": 1.8, "HSE06": 1.8, "DD-PBE0": 1.7, "HISS": 1.0, "HSE06, relaxed": 1.8}, "range_in_decades": 0.8, "H's_rate_over_D's": 2.4}, "400 °C": {"prefactor_THz": 140.0, "log10_of_the_rate_per_second": {"r²SCAN": 4.4, "HSE06": 4.4, "DD-PBE0": 4.3, "HISS": 3.8, "HSE06, relaxed": 4.4}, "range_in_decades": 0.6, "H's_rate_over_D's": 1.9}}}]}], "note_on_the_runs": "A run of rough relaxations has up to four, with the time of all and the steps of the longest.", "run_times": ["rough r²SCAN relaxations of a search, in our DFT code, 18 runs (168 atoms): 329 to 658 s each on 8 vCPUs (AMD EPYC).", "rough r²SCAN bands, with their saddles and descents, in our DFT code, 31 runs (168 atoms): 201 to 1,990 s each on 8 vCPUs (AMD EPYC).", "r²SCAN saddle search and single point, in our DFT code, 4 runs (168 atoms): 277 to 535 s each on 8 vCPUs (AMD EPYC).", "single points in HSE06, DD-PBE0, HISS, with the search for lower states, in our DFT code, 6 runs (168 atoms): 37 to 131 s each on one H200.", "HSE06 saddle search and single point, in our DFT code, 3 runs (168 atoms): 31 to 58 s each on one H200.", "r²SCAN relaxation and single point, in our DFT code, 3 runs (168 atoms): 259 to 375 s each on 8 vCPUs (AMD EPYC).", "HSE06 relaxation and single point, in our DFT code, 3 runs (168 atoms): 21 to 42 s each on one H200.", "the whole cell's rough r²SCAN force constants, by finite differences, in our DFT code, 4 runs (168 atoms): 175 to 209 s each on one H200."]}